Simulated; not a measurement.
{"what": "One He atom of 25 eV hits bare monoclinic HfO₂(-111), along the normal, as an ion from a plasma would", "aimed_at": "a point 0.1 Å from the highest Hf atom", "series": "Other records change one of the energy, the projectile, the angle, the aim and the surface.", "method": "Born–Oppenheimer dynamics on r²SCAN forces from plane-wave PAW DFT in VASP, at a cutoff of 400 eV, with the PAW files O_GW_new, Hf_sv_GW and He_GW, the Γ point, Gaussian smearing of 0.08 eV and no dipole correction. Our script moved the atoms by velocity Verlet, with a varying time step. The slab was relaxed in r²SCAN, to forces of 0.03 eV/Å, and starts at rest, with no thermal or zero-point motion. The He arrives as a neutral atom with 25 eV far from the surface, and stands for an ion that has been neutralised on its way in. The atoms at the slab's back are on weak springs, with friction and a mass of at least 16 daltons, so that they take up the shock as a deep solid would. Atoms over 4.6 Å to the side of the first contact have a weaker friction, which takes up what would have spread sideways, unless the projectile has touched them or they're off their sites. Spin-polarised states are tried as atoms come loose. They're also tried every 70 steps while a bond is broken. If a trial's state is lower, and the atom or group that gains the moment is loose, that gets the difference back as motion, having been pulled back by too high a state. Otherwise the difference is lost. Whatever comes clear of the slab is taken out of the cell, and its energy is corrected for the rest of its way by calculating it and the slab apart. The run ends 60 fs after the last atom had 1 eV or was on its way out, or at a limit of time or steps. It goes on for up to 510 fs after the hardest collision while a halogen, or a projectile heavier than He, is driven in and most of the energy is potential, since it may then rebound. If a bond has changed, an atom other than H is over 2 Å from its place, or the slab has gained or lost an atom, it's then relaxed with its back held, which is a sudden quench.", "surface": "The slab was cut from the bulk crystal, with 3 trilayers, of which the lowest is held. Its back is bare and relaxed. For this impact it was thickened by 3.2 Å of its crystal. The cell is Hf₄₈O₉₆, over 131 Å², and 12.0 Å thick. Here only 27 atoms count as its back, and the rest are free.", "known_errors": "This is one trajectory, and no yield or mean. The first collision changes smoothly with the aim and the energy, but what leaves and what damage stays can change wholly with a shift of a few tenths of an Å, as a real surface's vibrations would bring. The surface is undamaged, where one under a plasma is soon disordered. The electrons stay in their ground state, so an ion's neutralisation energy and any heating of the electrons are left out. Along the part of its path that lies no more than 1 Å outside the slab, Lindhard and Scharff's formula puts the projectile's loss to them at 0.5 eV (2% of its energy), which is only a rough guide for so slow an atom, and ignores the slab's gap, which should lessen it. The usual cells' sizes and frictions were tested with the learned potential NEP89 and a ZBL repulsion, on 780 impacts of Ar at 25 to 75 eV on 13 surfaces, against cells of about 800 to 1,500 atoms, which for the amorphous ones were wider but no deeper. The projectile's fate was the same in 97%, and the energy that it kept differed by a mean 0.4% of the impact's. Where either cell lost an atom off its top, both lost as many in about 70%. The counts of broken bonds differed by 28% of their mean. This sort of impact hasn't been checked against measurements.", "depths": "Depths count down from the host's top, which is the highest atom of its own elements in the slab at rest, outside any loose molecule, and are negative above that. Bonds are judged by distance.", "first_atoms_near_the_line_of_flight_in_r²SCAN": [{"atom": "O", "depth_Å": 0.0, "off_the_line_by_Å": 1.69, "bonded_to": "2 Hf", "its_shortest_bond_Å": 1.97, "Bader_charge_e": -1.19}, {"atom": "Hf", "depth_Å": 0.9, "off_the_line_by_Å": 0.1, "bonded_to": "6 O", "its_shortest_bond_Å": 1.97, "Bader_charge_e": 2.62}, {"atom": "O", "depth_Å": 2.5, "off_the_line_by_Å": 1.15, "bonded_to": "3 Hf", "its_shortest_bond_Å": 2.0, "Bader_charge_e": -1.28}, {"atom": "O", "depth_Å": 2.18, "off_the_line_by_Å": 1.94, "bonded_to": "4 Hf", "its_shortest_bond_Å": 2.11, "Bader_charge_e": -1.36}], "outcome_in_r²SCAN": "The He is reflected, and keeps 22.97 eV (91.9% of its energy). Nothing else leaves within 96 fs. No bond is left broken or new.", "the_trajectory_in_r²SCAN": {"fs": 96, "steps": 77, "the_projectile's_greatest_depth_Å": -0.1, "its_closest_approaches_Å": {"Hf": 1.01, "O": 1.73}, "what_came_clear": [{"what": "He", "through": "the top", "clear_after_fs": 18, "kinetic_energy_far_away_eV": 22.97, "degrees_from_the_normal": 11, "turned_by_degrees": 169, "cost_of_the_rest_of_its_way_when_taken_out_eV": 0.0}], "greatest_kinetic_energy_of_one_of_the_slab's_atoms_eV": {"O": {"in_the_trajectory": 0.19, "from_a_head-on_collision_of_two_free_atoms": 16.01}, "Hf": {"in_the_trajectory": 2.01, "from_a_head-on_collision_of_two_free_atoms": 2.15}}, "where_the_energy_is_at_the_end_eV": {"the_motion_of_all_that_left": 22.97, "the_motion_of_all_that_stayed": 0.47, "potential_energy": 1.65, "taken_up_by_friction": 0.01, "lost_by_the_total's_error": -0.11}, "some_steps": {"columns": ["fs", "the projectile's depth, Å", "its kinetic energy, eV", "its nearest atom, Å", "the slab's kinetic energy, eV", "the potential energy, eV"], "rows": [[0.4, -2.72, 25.0, "O 3.20", 0.0, 0.0], [2.2, -2.07, 24.97, "O 2.67", 0.0, 0.03], [4.1, -1.42, 24.79, "O 2.21", 0.0, 0.21], [6.0, -0.77, 23.36, "Hf 1.67", 0.0, 1.6], [8.9, -0.1, 0.15, "Hf 1.01", 0.59, 24.47], [11.4, -0.64, 20.81, "Hf 1.59", 2.02, 2.21], [13.4, -1.28, 22.72, "O 2.19", 2.07, 0.3], [15.4, -1.92, 22.93, "O 2.65", 2.02, 0.15], [17.3, -2.56, 22.96, "O 3.18", 1.95, 0.19], [57.4, null, null, null, 0.78, 1.35]]}}, "the_hardest_collision": {"about": "The step with the greatest force on the projectile, before anything had left. Its potential energy counts from the slab at rest and the projectile far away, and is a single point in each method on r²SCAN's structures.", "fs": 8.9, "depth_Å": -0.1, "nearest_atom": "Hf", "distance_Å": 1.01, "r²SCAN_force_eV_per_Å": 102.9, "the_projectile's_kinetic_energy_eV": 0.15, "potential_energy_eV": {"r²SCAN": 24.47, "r²SCAN+rVV10": 24.43, "PBEsol": 23.99, "RPBE": 24.84}, "the_methods'_spread": "0.85 eV, which is 3% of the impact's energy"}, "starting_structure": {"about": "36 atoms at and beneath the first contact, relaxed in r²SCAN. All places are in Cartesian Å, with x and y from the aim, and z from the host's top. The line of flight crosses x = y = 0 at z = -0.90.", "cell": [[11.87, 0.0, 0.0], [-4.945, 11.033, 0.0], [0.0, 0.0, 26.0]], "r²SCAN_gap_on_these_k-points_eV": 4.42, "atoms": ["O 1.43 -0.90 0.00", "O -4.18 2.77 0.00", "O -1.24 1.86 -0.44", "O 4.37 -1.82 -0.44", "O -1.31 -1.90 -0.56", "O 4.96 1.78 -0.56", "Hf -0.09 -0.03 -0.90", "O 1.19 1.65 -0.96", "O 1.32 -3.39 -1.17", "O -4.29 0.29 -1.17", "O 1.98 3.97 -1.17", "Hf -0.04 3.39 -1.18", "Hf -0.70 -3.96 -1.18", "Hf 2.52 -1.72 -1.43", "Hf -3.09 1.96 -1.43", "Hf -3.16 -1.50 -1.48", "Hf 3.10 2.18 -1.48", "O 3.52 0.17 -1.97", "O -2.08 3.85 -1.97", "O -2.74 -3.51 -1.97", "O -1.94 0.07 -2.18", "O 0.83 -0.79 -2.50", "O 0.01 3.03 -3.14", "O -0.65 -4.32 -3.14", "O 2.71 2.11 -3.54", "O -3.55 -1.57 -3.54", "O 2.85 -1.68 -3.76", "O -2.75 2.00 -3.76", "Hf 3.87 0.24 -4.08", "Hf -2.40 -3.43 -4.08", "O -1.13 -1.82 -4.22", "Hf -2.24 0.02 -4.30", "Hf 0.82 -1.23 -4.49", "O -0.31 0.59 -4.62", "Hf 0.96 2.17 -4.77", "O 2.11 0.34 -5.28"]}, "run_times": ["r²SCAN relaxation in VASP (144 atoms): 2,528 s on 32 vCPUs (Intel Xeon).", "single points of a free atom or molecule in VASP, in several spin states (r²SCAN) (1 atoms): 33 s on 16 vCPUs (AMD EPYC).", "a leg of a r²SCAN trajectory in VASP (145 atoms): 6,066 s on 32 vCPUs (AMD EPYC).", "single points in VASP (r²SCAN, r²SCAN+rVV10, PBEsol, RPBE), 2 runs (144 to 145 atoms): 634 to 798 s each on 32 vCPUs (AMD EPYC, Intel Xeon).", "single points of a free atom or molecule in VASP, in several spin states (r²SCAN, r²SCAN+rVV10, PBEsol, RPBE) (1 atoms): 79 s on 16 vCPUs (AMD EPYC).", "r²SCAN single point in VASP, with Bader's charges by critic2 (144 atoms): 340 s on 32 vCPUs (Intel Xeon)."]}